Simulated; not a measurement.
{"subject": "Diffusion of C along the coincidence interface of Ru(0001) with two sheets of graphene", "series": ["Solutes and the host's own atoms diffusing along the coincidence interface of Ru(0001) with two sheets of graphene, in which the moving element changes", "Diffusion of C along interfaces of Ru (hcp), in which the liner or cap changes"], "method": "Plane-wave PAW r²SCAN+rVV10, at a cutoff of 450 eV, with no spin–orbit coupling, zero-point energy, tunnelling or entropy. The periodic cell has 155 sites and one defect, 9.7 Å from its images. Its size is fixed, as are the atoms at its second interface, 15.4 Å away through the Ru and 6.3 Å on the other side. The sheets were kept from sliding as a whole. The perfect crystal's cell has 96 sites, and meshes that are about as dense. A learned potential proposed the defect's forms and the hops between them, some of several atoms at once, from 4.5 Å into the Ru, where heights are negative, to 1.0 Å beyond the interface. The guest wasn't tried on the sites of the C or inside that, where it may lie lower. An optimiser of ours then relaxed on r²SCAN+rVV10's forces the forms that might be lowest, and the forms and saddles of the lowest routes, aiming at 0.03 eV/Å, on 6 k-points and with a Gaussian smearing of 0.25 eV. Those runs had no spin. Hops in which atoms pass from site to site in a ring round the cell were left out. Each relaxed hop was traced from end to end, in steps that move no atom by more than about 1 Å, so a short one may have no points but its ends and its top. No frequencies were calculated. Each energy is a single point on 31 k-points, with a search for lower electronic states, extrapolated from a smearing of 0.15 eV. There the program solves a few k-points and interpolates to the rest, and the search's trials take a coarser mesh. The other methods are such single points on r²SCAN+rVV10's deciding structures, on 31 k-points, scaled to their own volume of Ru: rev-vdW-DF2 (390 eV, lengths × 1.0054) and RPBE+D4 (390 eV, lengths × 1.0022). Lengths, charges and moments are r²SCAN+rVV10's. A route is a chain of hops that carries C on without end, at least partly along the named direction, and its migration barrier is its highest point over that defect's lowest form. Each activation energy counts from the lowest state in its own cell, so where the interface binds the mover it can have a higher one than the crystal and still carry more. An activation energy adds the cost of forming that defect from the lowest state of C in the same cell, with the host's atoms taken from or given to the perfect crystal. C was made to travel only as an interstitial.", "known_errors": "In random cases without a gap, a second search, twice as hard and on another potential, changed the easiest direction's value by 0.03 eV on average (2% of the mean value), and by over 0.1 eV in 4 of 32, and the other direction's by 0.02 eV on average (1% of the mean value), and by over 0.1 eV in 3 of 32. In tests, mostly of metals' grain boundaries, a new search in a cell of about twice the area changed the easiest direction's value by 0.15 eV on average (8% of the mean value), and by over 0.1 eV in 7 of 12, and the other direction's by 0.13 eV on average (6% of the mean value), and by over 0.1 eV in 3 of 11. One ordered boundary or interface at 0 K isn't a real one, which is more disordered and has many routes.", "lab_check": "This sort missed its lab check, of activation energies along wires' interfaces. Differences between liners or caps were off by 0.39 eV, or 128% of their measured size. Real liners and caps are often amorphous, and ours are crystals.", "clean_interface": {"method": "r²SCAN+rVV10", "surface_cells_of_wire_and_partner": [13, 16], "angle_between_their_shortest_lattice_vectors_deg": 13.9, "wire_strain_percent": 0, "partner_principal_strains_percent": [-1.0, -1.0], "wire_thickness_A": 15.4, "partner_thickness_A": 6.3, "wire_atoms_in_a_full_layer": 13, "wire_atoms_added_at_the_interface": 0, "wires_outer_layers": [{"atoms": 13, "spacing_from_the_partners_first_layer_A": 2.46}], "pairs_across_the_interface": {"Ru-C": {"shortest_A": 2.22, "within_2.66_A": {"pairs_per_nm2": 19.5, "mean_A": 2.38}}}, "work_of_separation_J_m2": 0.72, "work_of_parting_one_layer_within_the_wire_J_m2": 6.76, "found_by": "learned potentials' searches over translations and the number of the wire's atoms, with the lowest forms relaxed in r²SCAN+rVV10. The orientation and termination were chosen, and the interface was kept sharp."}, "doubts": ["Some of these results are doubtful; see the notes after them."], "in_the_perfect_crystal": [{"defect": "C on a site", "searched": {"PET-MAD": {"starts": 5, "forms": 1}, "r²SCAN+rVV10": {"forms": 1}}, "forms": [{"form": "A", "C": {"neighbours_A": {"Ru": [1.97, 1.97, 1.98, 1.98, 2.23]}, "next_atom_beyond_those_A": 3.12, "Voronoi_volume_A3": 11.5, "from_the_nearest_Ru_site_A": 1.55, "Bader_charge_e": -0.76}, "over_the_lowest_form_eV": {"r²SCAN+rVV10": 0.0}}], "lowest_form_over_the_lowest_state_of_C_here_eV": {"r²SCAN+rVV10": 2.03, "rev-vdW-DF2": 1.99, "RPBE+D4": 2.34}}, {"defect": "C as an interstitial", "searched": {"PET-MAD": {"starts": 23, "forms": 2, "paths": 15}, "r²SCAN+rVV10": {"forms": 1, "paths": 1, "further_tops_looked_at": 1}}, "forms": [{"form": "A", "C": {"neighbours_A": {"Ru": [1.99, 1.99, 1.99, 1.99, 1.99, 1.99]}, "next_atom_beyond_those_A": 3.33, "Voronoi_volume_A3": 7.9, "Bader_charge_e": -0.9}, "over_the_lowest_form_eV": {"r²SCAN+rVV10": 0.0}}], "lowest_form_over_the_lowest_state_of_C_here_eV": {"r²SCAN+rVV10": 0.0, "rev-vdW-DF2": 0.0, "RPBE+D4": 0.0}, "main_hops": [{"hop": 1, "between_forms": ["A", "A"], "atoms_that_move_A": [["C", 2.13]], "C_at_the_top": {"neighbours_A": {"Ru": [1.82, 1.83, 1.83]}, "next_atom_beyond_those_A": 2.64, "Voronoi_volume_A3": 9.2, "Bader_charge_e": -0.63}, "top_over_its_two_ends_eV": {"r²SCAN+rVV10": [1.49, 1.49]}, "top_over_the_lowest_form_eV": {"r²SCAN+rVV10": 1.49}}], "lowest_route_in_any_direction": {"hops_in_a_repeat": 2, "repeat_A": 4.25, "highest_hop": 1, "migration_barrier_eV": {"r²SCAN+rVV10": 1.49, "rev-vdW-DF2": 1.46, "RPBE+D4": 1.5}}}], "at_the_interface": [{"defect": "C on a site", "searched": {"PET-MAD": {"starts": 26, "forms": 12}, "r²SCAN+rVV10": {"forms": 2}}, "forms": [{"form": "A", "C": {"height_A": -1.81, "neighbours_A": {"Ru": [1.96, 1.97, 2.02, 2.02]}, "next_atom_beyond_those_A": 2.47, "Voronoi_volume_A3": 12.5, "from_the_nearest_Ru_site_A": 1.3, "Bader_charge_e": -0.73}, "over_the_lowest_form_eV": {"r²SCAN+rVV10": 0.0}}], "lowest_form_over_the_lowest_state_of_C_here_eV": {"r²SCAN+rVV10": 0.31, "rev-vdW-DF2": 0.34, "RPBE+D4": 0.86}}, {"defect": "C as an interstitial", "searched": {"PET-MAD": {"starts": 98, "forms": 41, "paths": 238}, "r²SCAN+rVV10": {"forms": 8, "paths": 4, "further_tops_looked_at": 18}}, "forms": [{"form": "A", "C": {"height_A": -2.08, "neighbours_A": {"Ru": [1.94, 1.96, 1.96, 2.03, 2.04, 2.09]}, "next_atom_beyond_those_A": 3.23, "Voronoi_volume_A3": 8.1, "Bader_charge_e": -0.85}, "over_the_lowest_form_eV": {"r²SCAN+rVV10": 0.0}}, {"form": "B", "C": {"height_A": -1.93, "neighbours_A": {"Ru": [1.94, 1.94, 1.94, 2.08, 2.08, 2.08]}, "next_atom_beyond_those_A": 3.25, "Voronoi_volume_A3": 8.2, "Bader_charge_e": -0.86}, "over_the_lowest_form_eV": {"r²SCAN+rVV10": 0.04}}, {"form": "C", "C": {"height_A": -2.07, "neighbours_A": {"Ru": [1.95, 1.95, 1.95, 2.01, 2.08, 2.08]}, "next_atom_beyond_those_A": 3.22, "Voronoi_volume_A3": 8.0, "Bader_charge_e": -0.84}, "over_the_lowest_form_eV": {"r²SCAN+rVV10": 0.07}}, {"form": "D", "C": {"height_A": -2.16, "neighbours_A": {"Ru": [1.91, 1.96, 1.97, 1.98]}, "next_atom_beyond_those_A": 2.84, "Voronoi_volume_A3": 9.9, "Bader_charge_e": -0.67}, "atoms_between_sites": ["C", "Ru"], "host_atoms_well_off_their_sites": 1, "over_the_lowest_form_eV": {"r²SCAN+rVV10": 0.09}}, {"form": "E", "C": {"height_A": -2.31, "neighbours_A": {"Ru": [1.86, 1.91, 1.96, 1.96]}, "next_atom_beyond_those_A": 2.81, "Voronoi_volume_A3": 9.7, "Bader_charge_e": -0.66}, "atoms_between_sites": ["C", "Ru"], "host_atoms_well_off_their_sites": 1, "over_the_lowest_form_eV": {"r²SCAN+rVV10": 0.91}}], "lowest_form_over_the_lowest_state_of_C_here_eV": {"r²SCAN+rVV10": 0.0, "rev-vdW-DF2": 0.0, "RPBE+D4": 0.0}, "main_hops": [{"hop": 1, "between_forms": ["D", "B"], "atoms_that_move_A": [["C", 1.56], ["Ru", 0.81]], "C_at_the_top": {"height_A": -1.93, "neighbours_A": {"Ru": [1.88, 1.98, 2.0, 2.09, 2.1]}, "next_atom_beyond_those_A": 2.59, "Voronoi_volume_A3": 9.1, "Bader_charge_e": -0.76}, "top_over_its_two_ends_eV": {"r²SCAN+rVV10": [0.69, 0.74]}, "top_over_the_lowest_form_eV": {"r²SCAN+rVV10": 0.78}}, {"hop": 2, "between_forms": ["A", "E"], "atoms_that_move_A": [["C", 1.63]], "C_at_the_top": {"height_A": -2.24, "neighbours_A": {"Ru": [1.84, 1.89, 1.92, 2.18]}, "next_atom_beyond_those_A": 2.52, "Voronoi_volume_A3": 9.4, "Bader_charge_e": -0.69}, "top_over_its_two_ends_eV": {"r²SCAN+rVV10": [1.0, 0.09]}, "top_over_the_lowest_form_eV": {"r²SCAN+rVV10": 1.0}}, {"hop": 3, "between_forms": ["A", "E"], "atoms_that_move_A": [["C", 1.58]], "C_at_the_top": {"height_A": -2.22, "neighbours_A": {"Ru": [1.84, 1.89, 1.93]}, "next_atom_beyond_those_A": 2.23, "Voronoi_volume_A3": 9.4, "Bader_charge_e": -0.7}, "top_over_its_two_ends_eV": {"r²SCAN+rVV10": [1.03, 0.12]}, "top_over_the_lowest_form_eV": {"r²SCAN+rVV10": 1.03}}, {"hop": 4, "between_forms": ["A", "D"], "atoms_that_move_A": [["C", 3.08], ["Ru", 0.98]], "C_at_the_top": {"height_A": -1.76, "neighbours_A": {"Ru": [1.84, 1.86, 1.88, 2.14]}, "next_atom_beyond_those_A": 2.63, "Voronoi_volume_A3": 9.5, "Bader_charge_e": -0.67}, "top_over_its_two_ends_eV": {"r²SCAN+rVV10": [1.1, 1.01]}, "top_over_the_lowest_form_eV": {"r²SCAN+rVV10": 1.1}}], "lowest_route_along_[2-1-10]": {"hops_in_a_repeat": 6, "repeat_A": {"[2-1-10]": 2.7, "[01-10]": 9.34}, "highest_hop": 4, "migration_barrier_eV": {"r²SCAN+rVV10": 1.1, "rev-vdW-DF2": 1.12, "RPBE+D4": 1.05}}, "lowest_route_along_[01-10]": {"hops_in_a_repeat": 6, "repeat_A": {"[2-1-10]": 2.7, "[01-10]": 9.34}, "highest_hop": 4, "migration_barrier_eV": {"r²SCAN+rVV10": 1.1, "rev-vdW-DF2": 1.12, "RPBE+D4": 1.05}}}], "result": {"in the perfect crystal": {"carried_in_r²SCAN+rVV10_by": "C as an interstitial", "activation_energy_eV": {"r²SCAN+rVV10": 1.49, "rev-vdW-DF2": 1.46, "RPBE+D4": 1.5}}, "along [2-1-10]": {"carried_in_r²SCAN+rVV10_by": "C as an interstitial", "activation_energy_eV": {"r²SCAN+rVV10": 1.1, "rev-vdW-DF2": 1.12, "RPBE+D4": 1.05}}, "along [01-10]": {"carried_in_r²SCAN+rVV10_by": "C as an interstitial", "activation_energy_eV": {"r²SCAN+rVV10": 1.1, "rev-vdW-DF2": 1.12, "RPBE+D4": 1.05}}, "segregation_energy_eV_negative_if_bound": {"r²SCAN+rVV10": -0.24, "rev-vdW-DF2": -0.22, "RPBE+D4": -0.41}, "easiest_top_over_the_lowest_state_in_the_perfect_crystal_eV": {"r²SCAN+rVV10": 0.86, "rev-vdW-DF2": 0.9, "RPBE+D4": 0.64}, "easiest_direction_less_the_perfect_crystal_eV": {"r²SCAN+rVV10": -0.39, "rev-vdW-DF2": -0.34, "RPBE+D4": -0.45}, "agreement": "The methods agree on the sign. In r²SCAN+rVV10, rev-vdW-DF2 and RPBE+D4 the activation energy is lower along the interface. They span 0.11 eV, or 24% of the largest.", "with_the_segregation_energy_counted": {"about": "That difference plus the segregation energy is the change in the activation energy of the flux of C, while it's dilute and in equilibrium with the perfect crystal. A strongly bound one soon fills its sites, and then gains less.", "easiest_direction_less_the_perfect_crystal_eV": {"r²SCAN+rVV10": -0.63, "rev-vdW-DF2": -0.56, "RPBE+D4": -0.86}, "agreement": "The methods agree on the sign. In r²SCAN+rVV10, rev-vdW-DF2 and RPBE+D4 that flux has a lower activation energy along the interface. They span 0.30 eV, or 35% of the largest."}, "log10_rates": {"about": "The common logarithm of (kT/h) exp(−E/kT), per second, with that activation energy as E. The prefactor is assumed, and entropies and correlation are left out, so it may be off by a few powers of ten.", "at_100_C": {"easiest direction": {"r²SCAN+rVV10": -2.0, "rev-vdW-DF2": -2.2, "RPBE+D4": -1.3, "spread": 0.9}, "perfect crystal": {"r²SCAN+rVV10": -7.2, "rev-vdW-DF2": -6.8, "RPBE+D4": -7.4, "spread": 0.6}}, "at_400_C": {"easiest direction": {"r²SCAN+rVV10": 4.9, "rev-vdW-DF2": 4.8, "RPBE+D4": 5.3, "spread": 0.5}, "perfect crystal": {"r²SCAN+rVV10": 2.0, "rev-vdW-DF2": 2.2, "RPBE+D4": 1.9, "spread": 0.3}}}}, "structures": {"of": "C as an interstitial, at the interface, relaxed in r²SCAN+rVV10", "cell_A": [[9.4387, 2.3355, 0.0], [-6.7419, 7.0064, 0.0], [-5.3935, 1.557, 21.6788]], "interface_at_z_A": 10.84, "symbols": "Ru Ru Ru Ru Ru Ru Ru Ru Ru Ru Ru Ru Ru C C C C C C C C C C C C C C C C C C C C C C C C C C C C C C C C Ru Ru Ru Ru Ru Ru Ru Ru Ru Ru Ru Ru Ru Ru Ru Ru Ru Ru Ru Ru Ru Ru Ru Ru Ru Ru Ru Ru Ru Ru Ru Ru Ru Ru Ru Ru Ru Ru Ru Ru Ru Ru Ru Ru Ru Ru Ru Ru Ru Ru Ru Ru Ru Ru Ru Ru Ru Ru Ru Ru Ru Ru Ru Ru Ru Ru Ru Ru Ru Ru Ru Ru Ru Ru Ru Ru Ru Ru C C C C C C C C C C C C C C C C C C C C C C C C C C C C C C C C C", "lowest_form_A": [[3.69, 4.09, 18.67], [-7.1, 4.09, 18.67], [-8.45, 6.44, 18.67], [-3.05, 1.76, 18.67], [-4.41, 4.09, 18.67], [-5.76, 6.43, 18.68], [-7.1, 8.77, 18.68], [-1.71, 4.09, 18.67], [-3.06, 6.42, 18.67], [-4.4, 8.76, 18.68], [1.0, 4.09, 18.67], [-0.36, 6.43, 18.65], [-1.71, 8.77, 18.67], [-4.4, 7.6, 15.32], [-3.39, 8.57, 15.37], [-2.72, 5.85, 15.49], [-1.71, 6.82, 15.56], [-2.05, 8.18, 15.49], [-1.03, 9.15, 15.47], [-1.03, 4.09, 15.49], [-0.02, 5.06, 15.56], [-0.36, 6.43, 15.62], [0.66, 7.4, 15.56], [0.32, 8.76, 15.49], [-8.11, 7.4, 15.37], [0.65, 2.34, 15.32], [1.66, 3.31, 15.37], [1.33, 4.67, 15.49], [2.34, 5.65, 15.47], [2.0, 7.01, 15.49], [-6.42, 5.65, 15.37], [-6.76, 7.01, 15.32], [-5.75, 7.98, 15.28], [3.01, 2.92, 15.36], [4.02, 3.9, 15.39], [3.69, 5.26, 15.4], [-4.74, 3.9, 15.39], [-5.08, 5.26, 15.36], [-4.07, 6.24, 15.37], [5.37, 3.51, 15.4], [-3.05, 2.14, 15.39], [-3.39, 3.51, 15.4], [-2.38, 4.48, 15.47], [-1.71, 1.75, 15.36], [-0.7, 2.73, 15.37], [2.34, 4.87, 20.71], [0.99, 7.2, 20.71], [-9.8, 7.2, 20.7], [-4.4, 2.53, 20.71], [-5.75, 4.86, 20.71], [-7.1, 7.2, 20.71], [-1.71, 2.54, 20.71], [-3.06, 4.86, 20.71], [-4.4, 7.2, 20.71], [-5.75, 9.54, 20.71], [-0.36, 4.87, 20.7], [-1.71, 7.2, 20.71], [-3.05, 9.54, 20.71], [-0.36, 0.19, 1.16], [-1.71, 2.53, 1.16], [-3.06, 4.86, 1.16], [-4.4, 7.2, 1.17], [0.99, 2.53, 1.17], [-0.36, 4.86, 1.16], [-1.71, 7.2, 1.16], [3.68, 2.53, 1.17], [2.34, 4.86, 1.16], [0.99, 7.2, 1.17], [6.38, 2.53, 1.16], [5.03, 4.86, 1.15], [3.68, 7.2, 1.16], [7.72, 3.3, 3.29], [-3.06, 3.3, 3.29], [-4.4, 5.63, 3.29], [0.99, 0.96, 3.3], [-0.36, 3.3, 3.29], [-1.71, 5.63, 3.3], [-3.06, 7.97, 3.3], [2.33, 3.3, 3.3], [0.98, 5.64, 3.3], [-0.36, 7.97, 3.3], [5.03, 3.3, 3.29], [3.69, 5.64, 3.3], [2.34, 7.97, 3.3], [-7.12, 7.18, 5.39], [-1.72, 2.51, 5.42], [-3.06, 4.84, 5.42], [-4.41, 7.18, 5.41], [0.98, 2.52, 5.41], [-0.37, 4.85, 5.42], [-1.7, 7.18, 5.38], [3.69, 2.52, 5.42], [2.34, 4.86, 5.39], [0.99, 7.19, 5.44], [6.38, 2.52, 5.43], [5.03, 4.86, 5.42], [3.69, 7.18, 5.43], [-1.69, 0.95, 7.57], [-3.05, 3.29, 7.57], [-4.4, 5.61, 7.56], [-5.81, 7.93, 7.5], [-0.39, 3.3, 7.55], [-1.72, 5.64, 7.58], [-2.99, 7.92, 7.5], [2.33, 3.36, 7.52], [1.0, 5.6, 7.57], [-0.39, 7.96, 7.57], [5.04, 3.29, 7.56], [3.66, 5.61, 7.58], [2.35, 7.97, 7.56], [-7.12, 7.13, 9.62], [-1.72, 2.52, 9.65], [-3.07, 4.86, 9.63], [-4.41, 7.12, 9.81], [0.91, 2.55, 9.77], [-0.37, 4.86, 9.58], [-1.66, 7.16, 9.61], [3.78, 2.55, 9.88], [2.32, 4.87, 9.65], [0.98, 7.16, 9.57], [-0.34, 9.51, 9.62], [5.03, 4.85, 9.6], [-5.76, 4.82, 9.64], [-4.37, 7.58, 11.99], [-3.04, 7.2, 12.34], [-2.71, 5.84, 12.38], [-1.37, 5.45, 12.53], [-2.04, 8.16, 12.39], [-0.7, 7.79, 12.53], [-1.02, 4.11, 12.32], [0.32, 3.73, 12.28], [-0.36, 6.43, 12.63], [0.99, 6.05, 12.52], [0.31, 8.76, 12.3], [-7.79, 6.04, 12.22], [0.65, 2.37, 11.96], [-4.74, 8.96, 11.96], [1.32, 4.7, 12.36], [2.66, 4.32, 12.08], [1.99, 7.02, 12.29], [-6.11, 4.3, 12.03], [-6.79, 7.0, 11.88], [-5.41, 6.63, 11.87], [3.02, 2.94, 11.97], [-2.38, 9.51, 12.06], [3.67, 5.27, 12.0], [-4.4, 2.54, 11.85], [-5.08, 5.26, 11.91], [-3.7, 4.88, 12.02], [5.38, 3.5, 11.96], [-9.47, 7.77, 12.0], [-3.38, 3.52, 11.96], [-2.02, 3.14, 12.03], [-1.71, 1.77, 11.91], [-7.1, 8.38, 11.9], [-7.05, -0.59, 8.76]], "top_of_the_easiest_route_A": [[3.69, 4.09, 18.67], [-7.1, 4.09, 18.67], [-8.45, 6.44, 18.67], [-3.05, 1.76, 18.67], [-4.41, 4.09, 18.67], [-5.76, 6.43, 18.68], [-7.1, 8.77, 18.68], [-1.71, 4.09, 18.67], [-3.06, 6.42, 18.67], [-4.4, 8.76, 18.68], [1.0, 4.09, 18.67], [-0.36, 6.43, 18.65], [-1.71, 8.77, 18.67], [-4.4, 7.6, 15.32], [-3.39, 8.57, 15.37], [-2.72, 5.85, 15.49], [-1.71, 6.82, 15.56], [-2.05, 8.18, 15.49], [-1.03, 9.15, 15.47], [-1.03, 4.09, 15.49], [-0.02, 5.06, 15.56], [-0.36, 6.43, 15.62], [0.66, 7.4, 15.56], [0.32, 8.76, 15.49], [-8.11, 7.4, 15.37], [0.65, 2.34, 15.32], [1.66, 3.31, 15.37], [1.33, 4.67, 15.49], [2.34, 5.65, 15.47], [2.0, 7.01, 15.49], [-6.42, 5.65, 15.37], [-6.76, 7.01, 15.32], [-5.75, 7.98, 15.28], [3.01, 2.92, 15.36], [4.02, 3.9, 15.39], [3.69, 5.26, 15.4], [-4.74, 3.9, 15.39], [-5.08, 5.26, 15.36], [-4.07, 6.24, 15.37], [5.37, 3.51, 15.4], [-3.05, 2.14, 15.39], [-3.39, 3.51, 15.4], [-2.38, 4.48, 15.47], [-1.71, 1.75, 15.36], [-0.7, 2.73, 15.37], [2.34, 4.87, 20.71], [0.99, 7.2, 20.7], [-9.8, 7.2, 20.7], [-4.4, 2.53, 20.71], [-5.76, 4.86, 20.71], [-7.1, 7.2, 20.71], [-1.71, 2.53, 20.71], [-3.06, 4.86, 20.7], [-4.4, 7.2, 20.71], [-5.75, 9.54, 20.71], [-0.36, 4.87, 20.7], [-1.71, 7.2, 20.7], [-3.05, 9.53, 20.71], [-0.36, 0.19, 1.16], [-1.71, 2.52, 1.16], [-3.06, 4.86, 1.15], [-4.41, 7.19, 1.17], [0.99, 2.52, 1.15], [-0.36, 4.86, 1.16], [-1.71, 7.19, 1.15], [3.68, 2.52, 1.17], [2.34, 4.86, 1.16], [0.99, 7.19, 1.16], [6.38, 2.52, 1.15], [5.03, 4.86, 1.15], [3.68, 7.19, 1.16], [7.72, 3.29, 3.29], [-3.06, 3.29, 3.29], [-4.41, 5.62, 3.28], [0.98, 0.96, 3.29], [-0.36, 3.29, 3.29], [-1.71, 5.61, 3.28], [-3.06, 7.96, 3.28], [2.33, 3.3, 3.29], [0.98, 5.63, 3.29], [-0.35, 7.98, 3.27], [5.03, 3.3, 3.28], [3.68, 5.62, 3.31], [2.34, 7.97, 3.3], [-7.12, 7.19, 5.43], [-1.72, 2.51, 5.43], [-3.07, 4.85, 5.42], [-4.45, 7.15, 5.38], [0.98, 2.51, 5.42], [-0.38, 4.83, 5.42], [-1.66, 7.15, 5.32], [3.68, 2.54, 5.39], [2.32, 4.83, 5.43], [0.98, 7.19, 5.42], [6.37, 2.51, 5.42], [5.02, 4.84, 5.42], [3.68, 7.18, 5.43], [-1.73, 0.96, 7.56], [-3.07, 3.29, 7.56], [-4.44, 5.63, 7.57], [-5.77, 7.94, 7.56], [-0.38, 3.29, 7.56], [-1.75, 5.62, 7.55], [-3.06, 7.94, 7.31], [2.35, 3.27, 7.59], [0.95, 5.62, 7.56], [-0.39, 7.98, 7.54], [4.99, 3.29, 7.56], [3.64, 5.62, 7.56], [2.31, 7.96, 7.55], [-7.17, 7.15, 9.62], [-1.75, 2.55, 9.67], [-3.12, 4.85, 9.62], [-4.61, 7.05, 9.92], [0.93, 2.51, 9.63], [-0.43, 4.88, 9.57], [-1.73, 7.2, 9.57], [3.69, 2.77, 10.09], [2.25, 4.89, 9.6], [0.9, 7.19, 9.56], [-0.38, 9.54, 9.62], [5.0, 4.89, 9.59], [-5.84, 4.8, 9.6], [-4.38, 7.59, 12.11], [-3.04, 7.19, 12.39], [-2.7, 5.84, 12.37], [-1.36, 5.45, 12.5], [-2.04, 8.16, 12.43], [-0.69, 7.79, 12.54], [-1.01, 4.11, 12.23], [0.32, 3.73, 12.23], [-0.36, 6.43, 12.63], [0.99, 6.05, 12.55], [0.31, 8.76, 12.32], [-7.79, 6.04, 12.27], [0.66, 2.37, 11.93], [-4.74, 8.96, 12.07], [1.32, 4.7, 12.41], [2.67, 4.32, 12.25], [1.99, 7.03, 12.38], [-6.1, 4.3, 12.14], [-6.8, 7.01, 11.93], [-5.41, 6.63, 11.97], [3.01, 2.94, 12.15], [-2.37, 9.52, 12.2], [3.68, 5.28, 12.14], [-4.41, 2.54, 11.89], [-5.08, 5.26, 11.98], [-3.7, 4.88, 12.03], [5.37, 3.5, 12.03], [-9.47, 7.76, 11.99], [-3.38, 3.52, 11.92], [-2.02, 3.14, 11.93], [-1.71, 1.76, 11.85], [-7.1, 8.38, 11.87], [-6.2, -1.04, 9.08]]}, "notes_on_the_results": {"doubts": ["For C on a site, at the interface: in RPBE+D4, the program warns that its dispersion energy in the cell without the defect may not compare with other structures'.", "For C on a site, at the interface: in RPBE+D4, the program warns that its dispersion energy at its lowest form may not compare with other structures'.", "For C as an interstitial, at the interface: in RPBE+D4, the program warns that its dispersion energy in the cell without the defect may not compare with other structures'.", "For C as an interstitial, at the interface: in RPBE+D4, the program warns that its dispersion energy at its lowest form may not compare with other structures'.", "For C as an interstitial, at the interface: in RPBE+D4, the program warns that its dispersion energy at its highest point along [2-1-10] may not compare with other structures'.", "For C as an interstitial, at the interface: in RPBE+D4, the program warns that its dispersion energy at its highest point along [01-10] may not compare with other structures'."]}, "run_times": ["r²SCAN+rVV10 stresses of the perfect crystal, for its lattice, in the DFT code (2 atoms): 25 s on 16 vCPUs (AMD EPYC).", "search for forms and paths on the learned potential PET-MAD, 15 runs (96 to 156 atoms): 2 to 1,109 s each on 8 vCPUs (AMD EPYC, Intel Xeon).", "search for forms and paths on the learned potential PET-MAD (156 atoms): 3,317 s on 16 vCPUs (Intel Xeon).", "r²SCAN+rVV10 relaxations of forms, paths and saddles in the DFT code, 25 runs (96 to 156 atoms): 154 to 4,830 s each on 8 vCPUs (AMD EPYC, AMD EPYC 9755, Intel Xeon).", "r²SCAN+rVV10 single point, with a search for lower electronic states, in the DFT code, 10 runs (155 to 156 atoms): 60 to 81 s each on one H100.", "rev-vdW-DF2 stresses of the perfect crystal, for its lattice, in the DFT code (2 atoms): 16 s on 16 vCPUs (AMD EPYC).", "rev-vdW-DF2 single point, with a search for lower electronic states, in the DFT code, 5 runs (155 to 156 atoms): 24 to 50 s each on one H100.", "RPBE+D4 stresses of the perfect crystal, for its lattice, in the DFT code (2 atoms): 14 s on 16 vCPUs (AMD EPYC).", "RPBE+D4 single point, with a search for lower electronic states, in the DFT code, 4 runs (155 to 156 atoms): 23 to 38 s each on one H100.", "r²SCAN+rVV10 single point, with a search for lower electronic states, in the DFT code (155 atoms): 83 s on one H200.", "RPBE+D4 single point, with a search for lower electronic states, in the DFT code (155 atoms): 35 s on one H200.", "r²SCAN+rVV10 single point, with a search for lower electronic states, in the DFT code, 4 runs (96 to 97 atoms): 617 to 756 s each on 8 vCPUs (AMD EPYC, Intel Xeon).", "rev-vdW-DF2 single point, with a search for lower electronic states, in the DFT code, 4 runs (96 to 97 atoms): 323 to 1,430 s each on 8 vCPUs (AMD EPYC, Intel Xeon).", "RPBE+D4 single point, with a search for lower electronic states, in the DFT code, 4 runs (96 to 97 atoms): 285 to 681 s each on 8 vCPUs (AMD EPYC, Intel Xeon)."]}